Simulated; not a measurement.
{"material": "Pnma Mg₂SiO₄(101) on Imma Zn₂SnO₄(101) [spinel (111)]", "family": "junctions of semiconductors and insulators", "design": {"substrate": "Zn2SnO4", "film": "Mg2SiO4", "fit": 1}, "method": "One abrupt interface between two stoichiometric slabs in vacuum, at 0 K, with the film strained to the substrate. Indices are on the axes of each space group's standard setting. Each crystal was relaxed beforehand in r²SCAN+rVV10 in VASP. The learned potential PET-MAD ranked its faces and endings, and with D3 chose the arrangement, and but for magnetic metals and some other magnets set the film's thinning and inner displacements and each slab's far face, which DFT holds as they are. r²SCAN+rVV10 in our DFT code (PAW, 480 eV, dipole correction) relaxed up to 6 Å on each side of the interface, and the same atoms of each slab alone, for up to three pairs of endings. The values are those of the pair with the highest work of separation less the cost of its two cuts, which is the potential's less what the bare slabs gain in DFT. Band edges are those of the unstrained bulk crystals in HSE06, plus any spin–orbit shift from r²SCAN in VASP, lined up by the atoms' potentials in each slab's middle, and followed to the interface along any field there.", "check_against_measurements": {"summary": "The valence offsets were compared with published measurements on 103 pairs, whatever face was measured, and the conduction offsets on 40, many of them derived from measured gaps. They were 0.91 and 0.93 eV off (root mean square). Half of the valence offsets were within 0.38 eV, but 19 missed by over 1 eV, and the worst by 3.9 eV. Sorted afterwards, those with a face that is said to be made neutral by a partly filled plane, or with a warning of a field, did no better than predicting no change, and those with a gap of over 6 eV were about 1.2 eV off. The work and the dipole are unchecked. About a fifth of the library was added after this comparison: most of its magnets, ordered alloys and semimetals, every crystal of over 24 atoms, and those with Pr, Nd or a noble gas.", "properties": {"valence offset": {"bar": "missed, with a mean error in a change of 0.92 eV, against a bar of 0.35 and 1.76 for predicting no change", "least_change_taken_as_resolved": "0.95 eV"}, "conduction offset": {"bar": "missed, with a mean error in a change of 0.70 eV, against a bar of 0.35 and 1.42 for predicting no change", "least_change_taken_as_resolved": "0.95 eV"}}}, "known_limit": "Our DFT code often warns that a k-mesh, which is shifted off Γ, lacks the crystal's symmetry. For 107 bulk crystals with that warning, the HSE06 gaps were within 0.1 eV of VASP's. Its effect on the slabs is untested.", "warnings": ["Zn₂SnO₄ is a small ordered cell, which stands for a crystal whose mixed atoms are usually disordered. Its gap and band edges may differ from a random one's by a few tenths of an eV.", "Only those faces of Mg₂SiO₄ that have small cells were tried, so it may have one of lower energy.", "Nothing tests how far the two crystals would react in time, or whether this interface could be grown. Other faces, endings or oxygen contents can give very different values."], "caution": "Some of these results are doubtful; see the notes after them.", "substrate": {"formula": "Zn2SnO4", "space_group": "Imma", "lattice_lengths_A": [5.984, 6.236, 8.66], "face": "(101)", "cells_in_the_ending": 2, "outer_planes_before_relaxing": "Zn, Zn₂ at 0.7 Å, O₈ at 1.3 Å, Zn₂Sn₄ at 2.5 Å", "on_the_relaxed_bare_face": "each element's outermost atom lies at a depth of 0.0 Å for Zn, 0.9 Å for O and 2.1 Å for Sn", "hse06_gap_eV": 2.82, "r2scan_rvv10_gap_without_spin_orbit_coupling_eV": 1.53, "spin_orbit_coupling_included": true, "bare_ionisation_energy_eV": 6.17, "bare_electron_affinity_eV": 3.35}, "film": {"formula": "Mg2SiO4", "space_group": "Pnma", "lattice_lengths_A": [10.116, 5.941, 4.739], "face": "(101)", "cells_in_the_ending": 1, "outer_planes_before_relaxing": "Mg₂, O₃ at 0.5 Å, Mg₂O at 1.1 Å, SiO₂ at 1.4 Å (the cut goes through a plane of Mg₄, and leaves it partly filled, with Mg₂)", "on_the_relaxed_bare_face": "each element's outermost atom lies at a depth of 0.0 Å for O, 0.1 Å for Mg and 0.9 Å for Si", "note": "The lattice lengths are the unstrained crystal's, and the bare levels the strained film's.", "hse06_gap_eV": 6.78, "r2scan_rvv10_gap_without_spin_orbit_coupling_eV": 5.67, "spin_orbit_coupling_included": false, "bare_ionisation_energy_eV": 6.77, "bare_electron_affinity_eV": -0.01}, "fit": "1 cell of Mg₂SiO₄(101) on 2 of Zn₂SnO₄(101), with [010] along [1-1-1], in 65.6 Å² and 280 atoms; the film is strained by +3.1% and −4.1% in the plane and +0.5% along its normal", "values": {"valence_offset_eV": -0.68, "conduction_offset_eV": 3.29, "work_of_separation_J_per_m2": 2.16, "shortest_distance_across_A": 1.93, "interface_dipole_eV": -0.07, "alignment": "straddling (type I), with the lower conduction edge in Zn₂SnO₄ and the higher valence edge in Zn₂SnO₄"}, "standard_errors": {}, "definitions": {"valence_offset_eV": "The film's valence edge less the substrate's.", "conduction_offset_eV": "The film's conduction edge less the substrate's.", "work_of_separation_J_per_m2": "The energy to part the interface into two relaxed slabs, with the film still strained.", "shortest_distance_across_A": "The shortest distance between an atom of the substrate and one of the film.", "interface_dipole_eV": "How far joining raises the film's levels against the substrate's, from where a common vacuum level puts them."}, "search": ["the learned potential PET-MAD, with D3's dispersion, relaxed 32 placings, and has a work of separation of 2.23 J/m² for this one", "Zn₂SnO₄(101) is made neutral by a partly filled outer plane, and ends, before relaxing and in 2 cells of its face, in Zn, Zn₂ at 0.7 Å, O₈ at 1.3 Å, Zn₂Sn₄ at 2.5 Å", "Mg₂SiO₄ ends, before relaxing and in one cell of its face, in Mg₂, O₃ at 0.5 Å, Mg₂O at 1.1 Å, SiO₂ at 1.4 Å (the cut goes through a plane of Mg₄, and leaves it partly filled, with Mg₂)", "Zn₂SnO₄'s indices are on its ordered cell's axes, and its (101) is the (111) face of its parent spinel"], "other_endings": [], "bonding": "shortest distance across 1.93 Å (O–Zn, the film's atom first); contacts within 1.17 times their covalent radii and 0.7 Å of both atoms' shortest: O–Zn 4.6 per nm² at 1.93–2.13 Å, Mg–O 4.6 per nm² at 1.98–2.09 Å", "structure": {"cell_A": [[-2.939, 5.365, 0.0], [-9.296, -5.365, 0.0], [0.0, 0.0, 60.48]], "symbols": "Zn Zn Zn O O O O O O O O Zn Sn Sn Zn Sn Sn O O O O O O O O Zn Zn Zn Zn Zn Zn O O O O O O O O Zn Sn Sn Zn Sn Sn O O O O O O O O Zn Zn Zn Zn Zn Zn O O O O O O O O Zn Sn Sn Zn Sn Sn O O O O O O O O Zn Zn Zn Zn Zn Zn O O O O O O O O Zn Sn Sn Zn Sn Sn O O O O O O O O Zn Zn Zn Zn Zn Zn O O O O O O O O Zn Sn Sn Zn Sn Sn O O O O O O O O Zn Zn Zn Mg Mg O O O O Mg Mg O O Si O O Si Si O O Si O O Mg Mg O O O O Mg Mg Mg Mg O O O O Mg Mg O O Si O O Si Si O O Si O O Mg Mg O O O O Mg Mg Mg Mg O O O O Mg Mg O O Si O O Si Si O O Si O O Mg Mg O O O O Mg Mg Mg Mg O O O O Mg Mg O O Si O O Si Si O O Si O O Mg Mg O O O O Mg Mg Mg Mg O O O O Mg Mg O O Si O O Si Si O O Si O O Mg Mg O O O O Mg Mg", "substrate_atoms": 140, "positions_from_the_learned_potential_A": [[-8.64, -0.34, 7.27], [-8.95, -3.84, 8.11], [-5.72, 1.66, 8.08], [-1.22, 0.62, 8.33], [-8.89, -1.94, 8.19], [-7.39, 0.72, 8.15], [-5.74, 3.48, 8.28], [-10.18, 0.59, 8.16], [-4.17, 0.65, 8.29], [-2.55, 3.33, 8.37], [-5.85, -1.99, 8.43], [-7.27, -1.12, 9.61], [-8.78, 1.63, 9.45], [-10.42, -1.15, 9.46], [-4.16, 4.21, 9.25], [-2.67, 1.54, 9.37], [-4.25, -1.08, 9.37], [-8.86, -0.19, 10.5], [-2.79, -0.18, 10.57], [-10.46, -2.86, 10.61], [-7.3, 2.49, 10.6], [-7.28, -2.9, 10.63], [-11.84, -0.32, 10.62], [-4.04, 2.52, 10.58], [-5.73, -0.32, 10.64], [-8.88, -3.86, 11.25], [-5.61, 1.56, 11.22], [-5.78, -1.98, 11.9], [-2.7, 3.38, 11.86], [-8.97, -0.12, 12.59], [-2.85, -0.12, 12.59], [-10.57, -1.11, 13.2], [-8.87, 1.76, 13.2], [-4.45, -1.11, 13.2], [-2.76, 1.76, 13.2], [-7.32, -1.1, 13.2], [-4.14, 4.26, 13.2], [-8.91, -3.78, 13.21], [-5.74, 1.59, 13.21], [-7.31, 2.52, 14.36], [-5.84, -0.16, 14.36], [-7.43, -2.85, 14.36], [-10.49, -2.85, 14.36], [-11.96, -0.16, 14.36], [-4.25, 2.52, 14.36], [-5.95, -1.91, 15.51], [-2.77, 3.45, 15.51], [-10.48, 0.78, 15.51], [-4.37, 0.78, 15.51], [-7.23, 0.78, 15.52], [-8.93, -2.08, 15.52], [-1.11, 0.78, 15.52], [-5.75, 3.28, 15.52], [-8.84, -0.2, 16.13], [-2.72, -0.2, 16.13], [-5.85, 1.65, 16.82], [-9.03, -3.71, 16.82], [-6.04, -1.86, 17.52], [-2.86, 3.51, 17.52], [-7.64, -2.84, 18.12], [-5.95, 0.02, 18.12], [-4.47, 2.52, 18.12], [-12.06, 0.02, 18.12], [-7.33, 2.53, 18.13], [-10.51, -2.84, 18.13], [-8.93, -0.15, 18.13], [-2.81, -0.15, 18.13], [-4.38, 0.79, 19.28], [-5.85, 3.47, 19.28], [-7.44, 0.79, 19.28], [-10.5, 0.79, 19.28], [-9.03, -1.9, 19.28], [-1.33, 0.79, 19.28], [-5.96, 1.72, 20.43], [-9.14, -3.65, 20.43], [-7.56, -0.96, 20.44], [-4.38, 4.41, 20.44], [-4.3, -0.95, 20.44], [-8.94, 1.55, 20.44], [-10.42, -0.95, 20.44], [-2.82, 1.55, 20.44], [-5.91, -1.94, 21.05], [-2.73, 3.43, 21.05], [-2.92, -0.08, 21.74], [-9.04, -0.08, 21.74], [-6.05, 1.77, 22.44], [-9.23, -3.59, 22.44], [-7.66, 0.79, 23.05], [-3.02, -1.71, 23.05], [-1.54, 0.79, 23.05], [-9.14, -1.71, 23.05], [-4.4, 0.8, 23.05], [-10.52, 0.8, 23.05], [-6.0, -1.88, 23.06], [-2.82, 3.48, 23.06], [-4.4, 4.42, 24.21], [-2.93, 1.73, 24.21], [-4.52, -0.95, 24.21], [-7.58, -0.95, 24.21], [-9.04, 1.73, 24.21], [-10.63, -0.95, 24.21], [-3.03, -0.02, 25.35], [-9.15, -0.02, 25.35], [-7.57, 2.67, 25.36], [-10.75, -2.69, 25.36], [-4.32, 2.68, 25.36], [-6.01, -0.18, 25.36], [-7.49, -2.69, 25.36], [-12.13, -0.18, 25.36], [-5.92, 1.69, 25.92], [-9.1, -3.68, 26.0], [-2.89, 3.57, 26.66], [-6.14, -1.81, 26.66], [-3.12, 0.01, 27.31], [-9.26, 0.04, 27.35], [-4.73, -0.95, 27.94], [-2.97, 1.87, 27.9], [-10.84, -0.92, 27.97], [-6.22, -3.45, 28.0], [-4.41, 4.45, 27.97], [-7.61, -0.93, 28.05], [-6.0, 1.71, 27.95], [-9.21, -3.61, 28.03], [-10.75, -2.66, 29.13], [-2.94, 5.35, 29.2], [-4.45, 2.65, 29.03], [-7.55, 2.65, 29.0], [-6.1, -0.01, 29.13], [-7.71, -2.69, 29.2], [-3.03, 3.55, 30.18], [-6.11, -1.76, 30.27], [-4.58, 0.91, 30.22], [-7.86, -4.41, 30.29], [-1.39, 0.94, 30.44], [-5.99, 3.36, 30.14], [-7.41, 0.95, 30.43], [-9.21, -1.94, 30.36], [-2.96, -0.14, 30.51], [-9.16, -0.03, 30.72], [-6.03, 1.93, 31.58], [-7.62, 0.86, 53.21], [-3.2, 3.9, 53.16], [-3.33, 0.21, 53.07], [-4.64, 2.64, 53.1], [-8.02, -0.92, 52.97], [-6.27, -3.53, 52.61], [-3.24, -1.56, 52.28], [-7.89, -4.3, 51.9], [-0.28, 0.07, 52.08], [-2.28, 2.54, 52.19], [-3.61, 1.56, 52.29], [-5.16, -1.28, 51.57], [-6.87, 1.82, 51.7], [-8.52, -1.19, 51.49], [-5.41, -2.84, 51.37], [-8.69, -2.76, 51.06], [-9.96, -0.51, 51.1], [-0.91, -0.28, 50.62], [-2.32, -1.12, 50.62], [-4.14, 1.35, 50.72], [-5.89, 0.3, 50.52], [-10.7, -2.42, 50.41], [-7.61, -0.63, 50.22], [-6.0, -3.25, 49.91], [-1.29, 1.02, 49.71], [-2.95, 4.1, 49.68], [-9.23, 0.18, 49.23], [-4.57, 2.86, 49.28], [-3.14, 0.21, 49.27], [-7.77, -2.46, 49.21], [-4.96, -0.6, 48.73], [-6.22, 1.69, 48.76], [-9.58, -1.76, 48.61], [-7.94, -4.33, 48.29], [-4.89, -2.58, 48.13], [-0.32, 0.06, 47.99], [-2.11, -0.98, 47.85], [-3.87, 1.53, 47.83], [-5.31, 0.71, 47.81], [-6.87, -2.23, 47.34], [-8.55, 0.83, 47.35], [-10.19, -2.12, 47.17], [-7.04, -3.83, 47.0], [-1.06, 1.65, 46.83], [-2.32, 3.96, 46.82], [-2.62, -1.29, 46.35], [-4.06, -2.11, 46.34], [-5.82, 0.4, 46.32], [-7.61, -0.64, 46.18], [-3.03, 2.0, 46.06], [-9.29, -1.61, 45.87], [-7.63, -4.18, 45.54], [-2.95, 0.01, 45.42], [-4.65, 3.09, 45.42], [-10.92, -0.77, 44.93], [-6.27, 1.91, 44.93], [-4.8, -0.77, 44.93], [-9.45, -3.46, 44.93], [-6.65, -1.56, 44.43], [-7.89, 0.73, 44.44], [-1.98, 2.63, 44.31], [-0.31, 0.06, 43.98], [-6.57, -3.55, 43.79], [-1.99, -0.91, 43.67], [-3.78, -1.94, 43.54], [-5.55, 0.57, 43.51], [-6.98, -0.25, 43.5], [-8.54, -3.2, 43.02], [-10.22, -0.14, 43.03], [-2.57, 2.28, 42.85], [-8.71, -4.8, 42.69], [-2.74, 0.69, 42.51], [-4.0, 2.99, 42.51], [-4.3, -2.26, 42.04], [-5.73, -3.08, 42.03], [-7.5, -0.57, 42.0], [-9.28, -1.6, 41.87], [-4.7, 1.04, 41.75], [-1.67, 2.79, 41.56], [-9.3, -5.14, 41.23], [-4.63, -0.95, 41.11], [-6.32, 2.12, 41.1], [-3.3, 3.63, 40.61], [-7.94, 0.94, 40.61], [-6.47, -1.74, 40.61], [-1.83, 0.94, 40.61], [-8.32, -2.53, 40.12], [-9.56, -0.24, 40.12], [-3.65, 1.67, 40.0], [-1.99, -0.9, 39.66], [-8.25, -4.51, 39.48], [-3.67, -1.88, 39.35], [-5.45, -2.91, 39.22], [-7.22, -0.4, 39.2], [-8.65, -1.22, 39.18], [-0.92, 1.2, 38.71], [-2.6, 4.26, 38.72], [-4.24, 1.32, 38.54], [-1.09, -0.4, 38.37], [-4.41, -0.28, 38.2], [-5.67, 2.03, 38.19], [-5.97, -3.22, 37.72], [-7.4, -4.04, 37.71], [-9.19, -1.54, 37.71], [-1.66, 2.79, 37.53], [-6.36, 0.07, 37.4], [-3.34, 1.83, 37.26], [-1.68, -0.73, 36.92], [-6.31, -1.92, 36.8], [-7.98, 1.15, 36.82], [-4.96, 2.71, 36.3], [-9.65, -0.05, 36.3], [-8.17, -2.78, 36.3], [-3.47, 0.0, 36.29], [-10.04, -3.52, 35.81], [-11.28, -1.22, 35.72], [-5.25, 0.77, 35.65], [-3.66, -1.84, 35.39], [-0.6, -0.07, 34.95], [-5.31, -2.88, 35.12], [-7.09, -3.92, 34.93], [-8.89, -1.44, 35.0], [-10.33, -2.23, 34.83], [-2.66, 0.24, 34.31], [-4.33, 3.4, 34.3], [-5.84, 0.48, 34.16], [-2.89, -1.36, 34.02], [-6.02, -1.13, 33.91], [-7.33, 1.08, 33.97], [-7.53, -4.2, 33.36], [-9.05, -4.73, 33.29], [-10.8, -2.58, 33.34], [-3.28, 1.96, 33.44], [-7.99, -0.85, 33.44], [-4.93, 1.07, 32.94], [-3.65, -1.77, 32.66], [-7.55, -2.74, 32.59], [-9.43, 0.15, 32.64], [-9.57, -3.38, 31.84], [-5.64, -2.02, 32.17]], "relaxed_positions_A": [[-8.64, -0.34, 7.27], [-8.95, -3.84, 8.11], [-5.72, 1.66, 8.08], [-1.22, 0.62, 8.33], [-8.89, -1.94, 8.19], [-7.39, 0.72, 8.15], [-5.74, 3.48, 8.28], [-10.18, 0.59, 8.16], [-4.17, 0.65, 8.29], [-2.55, 3.33, 8.37], [-5.85, -1.99, 8.43], [-7.27, -1.12, 9.61], [-8.78, 1.63, 9.45], [-10.42, -1.15, 9.46], [-4.16, 4.21, 9.25], [-2.67, 1.54, 9.37], [-4.25, -1.08, 9.37], [-8.86, -0.19, 10.5], [-2.79, -0.18, 10.57], [-10.46, -2.86, 10.61], [-7.3, 2.49, 10.6], [-7.28, -2.9, 10.63], [-11.84, -0.32, 10.62], [-4.04, 2.52, 10.58], [-5.73, -0.32, 10.64], [-8.88, -3.86, 11.25], [-5.61, 1.56, 11.22], [-5.78, -1.98, 11.9], [-2.7, 3.38, 11.86], [-8.97, -0.12, 12.59], [-2.85, -0.12, 12.59], [-10.57, -1.11, 13.2], [-8.87, 1.76, 13.2], [-4.45, -1.11, 13.2], [-2.76, 1.76, 13.2], [-7.32, -1.1, 13.2], [-4.14, 4.26, 13.2], [-8.91, -3.78, 13.21], [-5.74, 1.59, 13.21], [-7.31, 2.52, 14.36], [-5.84, -0.16, 14.36], [-7.43, -2.85, 14.36], [-10.49, -2.85, 14.36], [-11.96, -0.16, 14.36], [-4.25, 2.52, 14.36], [-5.95, -1.91, 15.51], [-2.77, 3.45, 15.51], [-10.48, 0.78, 15.51], [-4.37, 0.78, 15.51], [-7.23, 0.78, 15.52], [-8.93, -2.08, 15.52], [-1.11, 0.78, 15.52], [-5.75, 3.28, 15.52], [-8.84, -0.2, 16.13], [-2.72, -0.2, 16.13], [-5.85, 1.65, 16.82], [-9.03, -3.71, 16.82], [-6.04, -1.86, 17.52], [-2.86, 3.51, 17.52], [-7.64, -2.84, 18.12], [-5.95, 0.02, 18.12], [-4.47, 2.52, 18.12], [-12.06, 0.02, 18.12], [-7.33, 2.53, 18.13], [-10.51, -2.84, 18.13], [-8.93, -0.15, 18.13], [-2.81, -0.15, 18.13], [-4.38, 0.79, 19.28], [-5.85, 3.47, 19.28], [-7.44, 0.79, 19.28], [-10.5, 0.79, 19.28], [-9.03, -1.9, 19.28], [-1.33, 0.79, 19.28], [-5.96, 1.72, 20.43], [-9.14, -3.65, 20.43], [-7.56, -0.96, 20.44], [-4.38, 4.41, 20.44], [-4.3, -0.95, 20.44], [-8.94, 1.55, 20.44], [-10.42, -0.95, 20.44], [-2.82, 1.55, 20.44], [-5.91, -1.94, 21.05], [-2.73, 3.43, 21.05], [-2.92, -0.08, 21.74], [-9.04, -0.08, 21.74], [-6.05, 1.77, 22.44], [-9.23, -3.59, 22.44], [-7.66, 0.79, 23.05], [-3.02, -1.71, 23.05], [-1.54, 0.79, 23.05], [-9.14, -1.71, 23.05], [-4.4, 0.8, 23.05], [-10.52, 0.8, 23.05], [-6.0, -1.88, 23.06], [-2.82, 3.48, 23.06], [-4.4, 4.42, 24.21], [-2.93, 1.73, 24.21], [-4.52, -0.95, 24.21], [-7.58, -0.95, 24.21], [-9.04, 1.73, 24.21], [-10.63, -0.95, 24.21], [-3.03, -0.02, 25.35], [-9.15, -0.02, 25.35], [-7.57, 2.67, 25.36], [-10.75, -2.69, 25.36], [-4.32, 2.68, 25.36], [-6.01, -0.18, 25.36], [-7.49, -2.69, 25.36], [-12.13, -0.18, 25.36], [-5.92, 1.69, 25.93], [-9.11, -3.68, 26.02], [-2.89, 3.57, 26.66], [-6.15, -1.82, 26.67], [-3.11, -0.02, 27.32], [-9.26, 0.02, 27.36], [-4.73, -0.97, 27.92], [-2.96, 1.86, 27.89], [-10.85, -0.93, 27.98], [-6.23, -3.47, 28.0], [-4.41, 4.42, 27.96], [-7.61, -0.95, 28.06], [-5.99, 1.68, 27.94], [-9.22, -3.63, 28.04], [-10.76, -2.68, 29.13], [-2.97, 5.33, 29.22], [-4.44, 2.61, 29.03], [-7.55, 2.63, 28.98], [-6.09, -0.04, 29.14], [-7.72, -2.71, 29.21], [-3.03, 3.53, 30.18], [-6.11, -1.78, 30.26], [-4.56, 0.87, 30.2], [-7.87, -4.43, 30.28], [-1.41, 0.9, 30.47], [-5.98, 3.33, 30.12], [-7.4, 0.92, 30.43], [-9.22, -1.96, 30.36], [-2.98, -0.21, 30.69], [-9.17, -0.04, 30.72], [-6.02, 1.93, 31.58], [-7.61, 0.9, 53.21], [-3.19, 3.94, 53.16], [-3.32, 0.25, 53.07], [-4.63, 2.69, 53.1], [-8.01, -0.88, 52.98], [-6.26, -3.49, 52.61], [-3.23, -1.52, 52.28], [-7.88, -4.26, 51.9], [-0.27, 0.11, 52.08], [-2.26, 2.58, 52.19], [-3.6, 1.6, 52.29], [-5.15, -1.24, 51.57], [-6.86, 1.86, 51.71], [-8.5, -1.15, 51.49], [-5.4, -2.8, 51.38], [-8.68, -2.72, 51.07], [-9.95, -0.47, 51.1], [-0.9, -0.24, 50.63], [-2.31, -1.08, 50.63], [-4.12, 1.39, 50.72], [-5.87, 0.34, 50.52], [-10.69, -2.38, 50.41], [-7.59, -0.59, 50.22], [-5.99, -3.21, 49.91], [-1.27, 1.06, 49.71], [-2.93, 4.14, 49.69], [-9.21, 0.22, 49.23], [-4.56, 2.9, 49.28], [-3.12, 0.25, 49.27], [-7.75, -2.42, 49.22], [-4.95, -0.56, 48.73], [-6.21, 1.73, 48.76], [-9.57, -1.72, 48.61], [-7.92, -4.29, 48.29], [-4.88, -2.54, 48.14], [-0.31, 0.1, 47.99], [-2.09, -0.94, 47.86], [-3.86, 1.57, 47.83], [-5.29, 0.76, 47.82], [-6.85, -2.19, 47.34], [-8.53, 0.87, 47.35], [-10.18, -2.07, 47.17], [-7.02, -3.79, 47.01], [-1.05, 1.69, 46.83], [-2.31, 4.0, 46.82], [-2.61, -1.25, 46.36], [-4.04, -2.07, 46.35], [-5.81, 0.44, 46.32], [-7.6, -0.6, 46.19], [-3.02, 2.04, 46.06], [-9.28, -1.57, 45.88], [-7.61, -4.14, 45.55], [-2.94, 0.06, 45.42], [-4.64, 3.13, 45.42], [-10.91, -0.73, 44.93], [-6.26, 1.95, 44.93], [-4.79, -0.73, 44.93], [-9.43, -3.41, 44.93], [-6.64, -1.52, 44.44], [-7.88, 0.77, 44.44], [-1.96, 2.67, 44.31], [-0.3, 0.11, 43.98], [-6.56, -3.51, 43.8], [-1.98, -0.87, 43.67], [-3.76, -1.9, 43.54], [-5.53, 0.61, 43.52], [-6.96, -0.21, 43.5], [-8.53, -3.16, 43.03], [-10.2, -0.1, 43.04], [-2.55, 2.32, 42.85], [-8.69, -4.75, 42.69], [-2.72, 0.73, 42.52], [-3.98, 3.03, 42.51], [-4.28, -2.22, 42.04], [-5.71, -3.04, 42.03], [-7.48, -0.53, 42.0], [-9.27, -1.56, 41.87], [-4.69, 1.08, 41.75], [-1.65, 2.83, 41.56], [-9.29, -5.1, 41.23], [-4.61, -0.91, 41.11], [-6.31, 2.17, 41.1], [-3.28, 3.67, 40.62], [-7.93, 0.98, 40.61], [-6.46, -1.7, 40.62], [-1.81, 0.98, 40.61], [-8.31, -2.48, 40.12], [-9.55, -0.19, 40.13], [-3.63, 1.71, 40.0], [-1.97, -0.86, 39.67], [-8.23, -4.47, 39.48], [-3.65, -1.83, 39.36], [-5.44, -2.87, 39.23], [-7.21, -0.36, 39.2], [-8.64, -1.18, 39.19], [-0.9, 1.24, 38.71], [-2.58, 4.3, 38.72], [-4.23, 1.36, 38.54], [-1.07, -0.36, 38.38], [-4.39, -0.24, 38.2], [-5.66, 2.07, 38.19], [-5.96, -3.18, 37.73], [-7.39, -4.0, 37.72], [-9.18, -1.5, 37.7], [-1.65, 2.83, 37.55], [-6.35, 0.11, 37.41], [-3.33, 1.87, 37.25], [-1.67, -0.69, 36.91], [-6.3, -1.88, 36.79], [-7.97, 1.19, 36.81], [-4.96, 2.75, 36.3], [-9.64, -0.01, 36.31], [-8.16, -2.74, 36.31], [-3.47, 0.05, 36.3], [-10.02, -3.48, 35.81], [-11.27, -1.18, 35.72], [-5.25, 0.82, 35.63], [-3.66, -1.79, 35.36], [-0.59, -0.03, 34.98], [-5.3, -2.85, 35.13], [-7.07, -3.89, 34.92], [-8.86, -1.39, 34.99], [-10.31, -2.18, 34.84], [-2.64, 0.31, 34.32], [-4.32, 3.45, 34.29], [-5.83, 0.54, 34.13], [-2.86, -1.28, 34.0], [-6.01, -1.07, 33.87], [-7.3, 1.17, 33.9], [-7.52, -4.18, 33.36], [-9.04, -4.72, 33.29], [-10.78, -2.53, 33.34], [-3.26, 2.02, 33.45], [-7.98, -0.82, 33.42], [-4.89, 1.13, 32.92], [-3.6, -1.63, 32.59], [-7.54, -2.72, 32.58], [-9.42, 0.18, 32.63], [-9.58, -3.37, 31.86], [-5.63, -2.02, 32.17]], "largest_force_eV_per_A": 0.063}, "notes_on_the_results": {"warnings": ["Zn₂SnO₄'s bare levels, and so the dipole, are those of its partly filled plane, and may be far from a real surface's. So may the line-up, where the crystals hardly bond.", "Alone, the slab of Mg₂SiO₄ has states deep in its gap, as a face that isn't fully reconstructed does. Its bare levels, the dipole and the work may therefore be far from a real surface's, and so may the line-up where the crystals hardly bond.", "Alone, the slab of Mg₂SiO₄ has rearranged, moving an atom of Mg by 2.3 Å. Its bare levels are that slab's, and the work is measured against it."]}, "run_times": ["structure search with the learned potential PET-MAD and D3 (280 atoms): 915 s on 16 vCPUs (Intel Xeon).", "r²SCAN+rVV10 potentials and edges of a bulk crystal in our DFT code, 2 runs (14 to 28 atoms): 7 to 10 s each on 16 vCPUs (AMD EPYC, Intel Xeon).", "HSE06 band edges of a bulk crystal in our DFT code, 2 runs (14 to 28 atoms): 14 to 15 s each on 16 vCPUs (AMD EPYC, Intel Xeon).", "r²SCAN+rVV10 relaxation of a slab in our DFT code, 3 runs (140 to 280 atoms): 120 to 1,625 s each on 16 vCPUs (AMD EPYC).", "r²SCAN+rVV10 single point of a slab in our DFT code, 3 runs (140 to 280 atoms): 57 to 352 s each on 16 vCPUs (AMD EPYC)."]}